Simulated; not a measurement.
{"formula": "YPd2Al4", "space_group": "Pnma", "property": "plasma frequency and Fermi velocity", "method": {"name": "r²SCAN", "program": "The DFT code and BoltzTraP2 26.3.1", "known_error": "In our tests on 28 metals, its plasma frequencies missed the measured ones by 13% in the median and were mostly too high, most of all in the magnets Fe and FeSn, at 1.7 and 2.6 times the measured."}, "notes": ["BoltzTraP2 interpolated the bands from 1425 irreducible k-points. The sums over the Fermi surface are at 300 K, without spin–orbit coupling. The plasma frequency is Drude's, unscreened. All electrons are taken to have one mean free path λ, which isn't calculated. Correlations that make electrons heavier are left out."], "values": {"plasma_frequency_eV": 4.43, "rms_fermi_velocity_1e5_m_per_s": 6.01, "resistivity_times_mean_free_path_1e-16_ohm_m2": 15.7, "lowest_plasma_frequency_eV": 2.26, "highest_plasma_frequency_eV": 6.27, "resistivity_times_mean_free_path_along_best_axis_1e-16_ohm_m2": 8.08, "resistivity_times_mean_free_path_along_worst_axis_1e-16_ohm_m2": 50.2}, "structure": {"cell": {"a": 17.209, "b": 4.294, "c": 6.558}, "sites": [["Y", "4c", 0.1396, 0.25, 0.0116], ["Pd", "4c", 0.2163, 0.25, 0.526], ["Pd", "4c", 0.4625, 0.25, 0.7429], ["Al", "4c", 0.0711, 0.25, 0.4925], ["Al", "4c", 0.3064, 0.25, 0.2246], ["Al", "4c", 0.3138, 0.25, 0.8213], ["Al", "4c", 0.4655, 0.25, 0.3354]], "relaxed_in": "r²SCAN", "starting_structure": "a guess, made by putting other elements into a known structure and scaling its cell"}, "ground_state": {"method": "r²SCAN", "program": "dft", "energy_above_hull_meV_per_atom": 45, "magnetic_order": "none"}, "notes_on_the_results": {"notes": ["The plasma frequency is 6.27 eV along b, 3.80 along c and 2.26 along a, with a root mean square of 4.43. On their own k-mesh, these sums have 0.36 states per eV and atom at the Fermi level.", "The resistivity times λ is 8.08 × 10⁻¹⁶ Ω m² along b, 21.1 along c and 50.2 along a, with a harmonic mean of 15.7."]}, "run_times": {"this_property": ["r²SCAN single point with band energies, 11 runs (28 atoms, 100 k-points): from 13 s (bands at 42 k-points) to 1.7 min (bands at 320 k-points) on 16 vCPUs, summing to 12 min.", "BoltzTraP2, band interpolation and Boltzmann transport, 5 runs (28 atoms, 14 bands): from 5 s (42 irreducible k-points) to 18 s (1,425 irreducible k-points) on 4 vCPUs (AMD EPYC), summing to 40 s.", "Together these used 3.3 vCPU-hours."]}}